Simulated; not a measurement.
{"material": "amorphous Al₅₈Si₃₇La₅ oxynitride with 40% N", "family": "silicate, aluminate and oxynitride glasses", "design": {"Al": 58, "Mg": 0, "Sr": 0, "La": 5, "Y": 0, "Sc": 0, "Ta": 0, "Ti": 0, "nitrogen": 40}, "nominal_atomic_percent": {"Al": 24.12, "Si": 15.39, "La": 2.08, "O": 35.04, "N": 23.36}, "method": "One small cell of this glass, which a learned potential quenched from the melt. r²SCAN in the DFT code relaxed the atoms without spin, in a cell whose volume the potential had set, and HSE06 was run on the result. A gap lies between a cell's highest filled and lowest empty levels at Γ, so tail and defect states count. The formation energy is from the elements' crystals and O₂ and N₂ molecules, with no correction. The quench is many orders of magnitude faster than any real melt's, and the glass has no hydrogen or pores, so a deposited film may be denser or lighter. This composition may crystallise, unmix or lose nitrogen when it is really melted.", "check_against_measurements": "None of these values has been checked against measurements.", "atoms_in_the_cell": {"Al": 18, "La": 2, "N": 18, "O": 27, "Si": 12}, "shows_crystalline_order": false, "formation_energy_ev_per_atom": -2.282, "r2scan_gap_ev": 3.552, "hse06_gap_ev": 4.433, "relaxation": {"converged": true, "steps": 10, "energy_change_ev": -0.118, "largest_force_left_ev_per_angstrom": 0.021}, "structure_from_the_learned_potential": {"cubic_cell_side_angstrom": 9.739, "positions_angstrom": {"Al": [[9.731, 7.387, 7.804], [9.114, 3.626, 3.503], [7.673, 3.526, 9.139], [1.739, 1.326, 4.097], [0.76, 0.654, 6.752], [4.504, 0.605, 2.757], [1.034, 3.327, 8.669], [8.574, 2.92, 6.315], [2.46, 2.397, 1.419], [9.54, 1.404, 1.342], [3.669, 9.413, 5.79], [0.939, 8.093, 4.88], [3.155, 0.976, 8.636], [8.604, 1.112, 4.158], [7.702, 5.54, 1.481], [5.917, 6.168, 3.23], [3.379, 4.008, 3.982], [6.281, 0.496, 5.406]], "La": [[1.584, 5.886, 1.68], [4.362, 4.421, 9.609]], "N": [[1.847, 9.687, 5.385], [7.257, 7.365, 2.149], [2.311, 5.271, 4.772], [7.192, 5.25, 9.465], [6.407, 4.665, 2.381], [5.725, 7.697, 9.469], [2.883, 9.04, 9.362], [6.197, 2.369, 8.938], [4.816, 8.848, 1.757], [9.054, 1.244, 5.876], [1.841, 1.884, 7.647], [4.192, 3.429, 7.281], [9.356, 4.212, 5.213], [0.619, 6.827, 6.215], [6.688, 7.007, 4.647], [5.639, 1.923, 2.076], [0.19, 1.85, 3.124], [4.035, 7.599, 5.667]], "O": [[0.53, 9.153, 8.012], [8.076, 2.408, 0.833], [9.189, 4.845, 2.193], [2.123, 7.6, 3.638], [3.597, 2.096, 0.145], [7.183, 0.089, 0.767], [4.696, 0.474, 4.557], [4.216, 6.015, 3.409], [6.527, 2.047, 6.302], [5.904, 6.268, 7.202], [2.815, 1.168, 2.684], [1.572, 4.282, 7.026], [0.938, 2.392, 0.501], [4.363, 0.777, 7.283], [0.787, 7.2, 9.45], [4.983, 3.402, 4.233], [9.01, 3.318, 8.036], [6.211, 8.873, 6.448], [0.396, 9.552, 0.937], [8.078, 7.428, 8.138], [2.544, 2.659, 5.049], [7.239, 9.692, 3.938], [7.57, 2.665, 3.797], [2.043, 4.485, 9.553], [3.502, 6.584, 0.636], [9.24, 8.301, 3.922], [2.836, 3.851, 2.308]], "Si": [[6.574, 1.615, 0.711], [5.339, 2.219, 7.442], [6.758, 6.654, 8.56], [0.905, 5.205, 5.757], [6.116, 3.191, 3.122], [2.678, 3.065, 6.673], [7.673, 8.044, 3.736], [5.724, 7.39, 6.01], [4.107, 8.059, 0.374], [3.198, 6.695, 4.495], [6.363, 8.458, 1.124], [1.199, 8.796, 9.521]]}}, "structure_relaxed_by_dft": {"cubic_cell_side_angstrom": 9.739, "positions_angstrom": {"Al": [[9.728, 7.407, 7.795], [9.092, 3.653, 3.518], [7.672, 3.52, 9.136], [1.75, 1.325, 4.082], [0.752, 0.667, 6.749], [4.536, 0.599, 2.786], [1.039, 3.329, 8.661], [8.586, 2.91, 6.302], [2.508, 2.402, 1.413], [9.569, 1.42, 1.333], [3.669, 9.401, 5.794], [0.952, 8.091, 4.881], [3.152, 0.988, 8.659], [8.605, 1.119, 4.144], [7.7, 5.529, 1.481], [5.913, 6.157, 3.241], [3.39, 4.043, 3.962], [6.329, 0.479, 5.45]], "La": [[1.566, 5.901, 1.7], [4.322, 4.516, 9.487]], "N": [[1.841, 9.697, 5.391], [7.261, 7.348, 2.15], [2.266, 5.269, 4.74], [7.238, 5.252, 9.453], [6.4, 4.663, 2.374], [5.713, 7.655, 9.491], [2.867, 9.06, 9.398], [6.186, 2.39, 8.934], [4.829, 8.848, 1.77], [9.017, 1.214, 5.879], [1.844, 1.886, 7.643], [4.188, 3.438, 7.243], [9.327, 4.226, 5.23], [0.631, 6.836, 6.218], [6.674, 7.015, 4.653], [5.672, 1.891, 2.081], [0.186, 1.861, 3.12], [4.04, 7.587, 5.679]], "O": [[0.522, 9.165, 8.009], [8.084, 2.391, 0.822], [9.189, 4.846, 2.197], [2.152, 7.612, 3.649], [3.63, 2.133, 0.128], [7.175, 0.067, 0.717], [4.736, 0.453, 4.587], [4.218, 5.955, 3.462], [6.519, 2.055, 6.312], [5.905, 6.257, 7.221], [2.839, 1.163, 2.681], [1.564, 4.276, 7.014], [0.982, 2.374, 0.486], [4.357, 0.775, 7.306], [0.755, 7.213, 9.457], [4.967, 3.368, 4.217], [9.009, 3.301, 8.033], [6.225, 8.859, 6.487], [0.367, 9.55, 0.937], [8.072, 7.457, 8.122], [2.528, 2.666, 5.028], [7.257, 9.675, 3.952], [7.561, 2.669, 3.819], [2.008, 4.53, 9.524], [3.482, 6.608, 0.678], [9.258, 8.262, 3.906], [2.812, 3.864, 2.299]], "Si": [[6.582, 1.599, 0.694], [5.324, 2.213, 7.435], [6.779, 6.654, 8.558], [0.891, 5.215, 5.76], [6.108, 3.186, 3.108], [2.665, 3.06, 6.645], [7.682, 8.021, 3.743], [5.726, 7.389, 6.029], [4.095, 8.071, 0.399], [3.193, 6.683, 4.51], [6.366, 8.438, 1.126], [1.18, 8.797, 9.517]]}}, "run_times": ["a learned potential's quench at 7 K/ps in LAMMPS, 4 melts to a run, 4 runs (399 atoms): 3,463 to 5,687 s each on 4 vCPUs (AMD EPYC, Intel Xeon).", "a learned potential's quench of 6 small cells in LAMMPS (77 atoms): 258 s on 4 vCPUs (AMD EPYC).", "r²SCAN relaxation, 6 runs (77 to 82 atoms): 13 to 50 s each on 16 vCPUs (AMD EPYC, Intel Xeon).", "r²SCAN single point, 6 runs (77 to 82 atoms): 6 to 18 s each on 16 vCPUs (AMD EPYC, Intel Xeon).", "HSE06 single point, 6 runs (77 to 82 atoms): 11 to 38 s each on 16 vCPUs (AMD EPYC, Intel Xeon)."]}